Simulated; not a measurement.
{"formula": "K2RaTa2O7", "space_group": "I4/mmm", "property": "orbital make-up of the electronic states", "method": {"name": "r²SCAN, with Löwdin's projections of the states", "program": "our DFT code", "known_error": "In our tests on 61 crystals, our DFT code and VASP agreed within 0.05 eV on a centre and 1 point on a share nine times in ten, but another choice of orbitals often changes a share by 10 to 60% of itself, and typically moves a centre by 0.1 eV, or by 0.3 for an early metal's d and 0.7 for a metal's p."}, "notes": ["Our DFT code projects the states on free atoms' orbitals, made orthogonal by Löwdin's method, and our own script averages over energy, so counts and shares are approximate.", "A shell's centre is the mean energy of the middle 80% of its filled states, over all its element's atoms, and its marks are the means around their 10% and 90% points. Its count includes its share of the bonds, so a formally empty shell has one too.", "What a shell has below the lowest energy that is counted, as in the 2s bands of N, O and F, is left out, so its count can be short.", "Energies are from the valence-band top, and states are counted down to −12 eV, or −17 for K 3p. A shell may have gaps between its marks, so its centre is a mean and needn't be a level. Weight in a distant band can pull a mark far out, and the centre too.", "The shares of the highest filled and the lowest empty state are means over any states that are degenerate with them. Those within 0.3 eV can differ, since a flatter band nearby can outweigh that state.", "The rest of the states lies in shells that aren't named, such as most elements' outer s, or in no orbital, as between the atoms. Most metals' empty p shells aren't projected on, so their neighbours' counts and shares take in part of that weight.", "The empty d shell of Ra is projected on for the shares, and not for the counts.", "The d shell of Ra is wide enough to take in part of the neighbours' states, so its weight in the filled states can be too high.", "These states are calculated without spin–orbit coupling, which would split Ta 5d.", "The remaining notes are on the crystal's structure and ground state.", "Nearly all the compounds of Ra from which the hull is built are copies of like elements' compounds, so a missing competing phase is likelier than usual.", "The gap in r²SCAN is typically 20 to 30% too narrow, by our tests.", "With spin–orbit coupling a gap in r²SCAN is usually too narrow, so it needn't be nearer the real one than the gap without."], "values": {"filled_shells": {"K 3p": {"electrons_per_atom": 6.0, "centre_eV": -11.96, "lower_mark_eV": -12.1, "upper_mark_eV": -11.9}, "Ta 5d": {"electrons_per_atom": 2.4, "centre_eV": -3.54, "lower_mark_eV": -5.5, "upper_mark_eV": -2.1}, "O 2p": {"electrons_per_atom": 5.0, "centre_eV": -2.18, "lower_mark_eV": -4.5, "upper_mark_eV": -0.6}}, "shares_within_0.3_eV_of_the_valence_band_top_percent": {"O 2p": 93, "Ra 6d": 1, "Ta 5d": 1, "the rest": 5}, "shares_within_0.3_eV_of_the_conduction_band_bottom_percent": {"Ta 5d": 95, "O 2p": 3, "Ra 6d": 1, "the rest": 1}, "shares_of_the_highest_filled_state_percent": {"O 2p": 93, "Ta 5d": 1, "the rest": 6}, "shares_of_the_lowest_empty_state_percent": {"Ta 5d": 97, "Ra 6d": 2}}, "structure": {"cell": {"a": 4.031, "c": 22.099}, "sites": [["K", "4e", 0, 0, 0.1932], ["Ra", "2a", 0, 0, 0], ["Ta", "4e", 0, 0, 0.3993], ["O", "2b", 0, 0, 0.5], ["O", "4e", 0, 0, 0.3163], ["O", "8g", 0, 0.5, 0.094]], "relaxed_in": "r²SCAN", "starting_structure": "a guess, made by putting other elements into another crystal's structure, with its cell estimated from like compounds, by learned potentials and a fit to DFT's volumes"}, "ground_state": {"method": "r²SCAN", "program": "our DFT code", "energy_above_hull_meV_per_atom": 0, "magnetic_order": "none"}, "notes_on_the_results": {"notes": ["The highest energy at which K 3p holds most of the states is −11.81 eV, and the next band begins 2.55 eV above that."]}, "run_times": {"this_property": ["Our DFT code, r²SCAN single point with density of states, 2 runs (12 atoms, 7×7×7 k-mesh, 14×14×14 k-mesh for the density of states): 13 to 29 s each on 16 vCPUs.", "Of these, the runs added for the analysis of the shells (methods run: r²SCAN) used 7.7 vCPU-minutes.", "Of these, the runs added for the analysis of the band edges (methods run: r²SCAN) used 3.5 vCPU-minutes.", "A calculation may also rest on runs that weren't added for it."]}}